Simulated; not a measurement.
{"formula": "Y2AuGe3", "space_group": "Fmmm", "property": "Bader charges", "method": {"name": "r²SCAN, with Bader's analysis of the density", "program": "our DFT code", "known_error": "In our tests on over 100 crystals, our DFT code's and VASP's mean charges of an element differed by 0.01 e in the median, and by about 0.3 e at most, in perchlorates, where our DFT code's match a calculation with all the electrons."}, "notes": ["Sites are numbered by element in the order of the structure's list, and are given only where an element's atoms differ by 0.05 e or more.", "A Bader charge is not an oxidation state: in a salt it's usually smaller, and in an alloy it also counts how the atoms share the space.", "Our own script averages the atoms' charges, and gives any maximum of the density on a bond between two like atoms of a non-metal or metalloid to those atoms.", "Electrons between the atoms, as in an electride, count as an atom's unless the density has a maximum there.", "The values leave out spin–orbit coupling."], "structure": {"cell": {"a": 8.178, "b": 8.43, "c": 14.698}, "sites": [["Y", "8f", 0.25, 0.25, 0.25], ["Y", "8g", 0.2444, 0, 0], ["Au", "8i", 0, 0, 0.3325], ["Ge", "8i", 0, 0, 0.1651], ["Ge", "16m", 0, 0.2496, 0.4175]], "relaxed_in": "r²SCAN", "starting_structure": "a guess, made by putting other elements into a known structure and scaling its cell"}, "values": {"mean_charges_e": {"Y": 1.69, "Au": -1.34, "Ge": -0.68}, "charges_of_unlike_sites_e": {"Y1": 1.72, "Y2": 1.66}, "mean_basin_volumes_Å3": {"Y": 16.4, "Au": 26.6, "Ge": 22.4}}, "ground_state": {"method": "r²SCAN", "program": "our DFT code", "energy_above_hull_meV_per_atom": 67, "magnetic_order": "none"}, "run_times": {"this_property": ["Our DFT code, r²SCAN single point with Bader charges (12 atoms, 360 k-points): 12 s on 16 vCPUs (AMD EPYC)."]}}